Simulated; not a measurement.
{"formula": "LaMoB3", "space_group": "P2_1/m", "property": "Bader charges", "method": {"name": "r²SCAN, with Bader's analysis of the density", "program": "our DFT code", "known_error": "In our tests on over 100 crystals, our DFT code's and VASP's mean charges of an element differed by 0.01 e in the median, and by about 0.3 e at most, in perchlorates, where our DFT code's match a calculation with all the electrons."}, "notes": ["Sites are numbered by element in the order of the structure's list, and are given only where an element's atoms differ by 0.05 e or more.", "A Bader charge is not an oxidation state: in a salt it's usually smaller, and in an alloy it also counts how the atoms share the space.", "Our own script averages the atoms' charges, and gives any maximum of the density on a bond between two like atoms of a non-metal or metalloid to those atoms.", "Electrons between the atoms, as in an electride, count as an atom's unless the density has a maximum there."], "structure": {"cell": {"a": 5.671, "b": 3.175, "c": 7.051, "beta": 105.76}, "sites": [["La", "2e", 0.1507, 0.25, 0.1931], ["Mo", "2e", 0.3216, 0.25, 0.7091], ["B", "2e", 0.5633, 0.25, 0.0321], ["B", "2e", 0.5872, 0.25, 0.506], ["B", "2e", 0.9185, 0.25, 0.5056]], "relaxed_in": "r²SCAN", "starting_structure": "a guess, made by putting other elements into another crystal's structure, and relaxing or resizing it with learned potentials"}, "values": {"mean_charges_e": {"La": 1.13, "Mo": 0.78, "B": -0.64}, "charges_of_unlike_sites_e": {"B1": -0.76, "B2": -0.59, "B3": -0.57}, "mean_basin_volumes_Å3": {"La": 19.2, "Mo": 14.0, "B": 9.3}}, "ground_state": {"method": "r²SCAN", "program": "our DFT code", "energy_above_hull_meV_per_atom": 73, "magnetic_order": "none"}, "run_times": {"this_property": ["Our DFT code, r²SCAN single point with Bader charges (10 atoms, 720 k-points): 13 s on 16 vCPUs (AMD EPYC)."]}}